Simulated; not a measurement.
{"series": "Adsorption of the compounds MBr4 on amorphous Al₂O₃ with 7.2 OH per nm²", "what_changes": "the central atom M", "about": "These values are gathered from the members' own records, and the series may have further members that aren't given here. A pair of members is compared in the methods that have both. The methods disagree on it if two put it in opposite orders, each by more than any stated margin, and it's otherwise too close to tell if one is within that margin. Signs are counted likewise. A percentage is null where the mean size is within the margin. Agreement between methods doesn't show that they're right.", "quantities": [{"quantity": "adsorption energy, in eV", "methods_and_checks": ["Plane-wave PAW DFT, with one adsorbate in a periodic slab's cell. A learned potential proposed the poses, r²SCAN+rVV10 relaxed the best, and the other functionals took its lowest structure, which they relaxed again on metals and left as it was elsewhere, so another form may be lower in them. Each value is for the lowest structure found in which the adsorbate stays whole, counted from the clean slab and the free adsorbate, and is negative for binding. A member that reacted in every start, or in effect in its lowest structure, is missing. Reactions weren't searched for and no barrier was calculated, so a member with no remark on a lower product may be only metastable too. Members can also differ in their cell, as each one's coverage shows, and unlike surfaces in their slab's thickness and in how fully they're ended."], "members": [{"member": "SiBr4", "note": "0.9 per nm²; Si bonded to the surface's O at 1.71 Å, hydrogen-bonded; counted from a metastable form of the clean slab; the search also met a lower product of a reaction, at -1.66 eV in r²SCAN+rVV10; its class is unchecked against measurements", "r²SCAN+rVV10": -0.97, "rev-vdW-DF2": -0.81, "RPBE-D3": -0.79, "HSE06-D3": -1.15, "ωB97M-V": -1.01}, {"member": "TiBr4", "note": "0.9 per nm²; Ti bonded to the surface's O at 1.98 Å, hydrogen-bonded, with 1 Br–Ti bond much stretched, with 2 O–H bonds of the slab opened; counted from a metastable form of the clean slab; its class is unchecked against measurements; its own record has a doubt", "r²SCAN+rVV10": -1.71, "rev-vdW-DF2": -1.32, "RPBE-D3": -1.33, "HSE06-D3": -1.99, "ωB97M-V": -1.83}, {"member": "HfBr4", "note": "0.9 per nm²; Hf bonded to the surface's O at 2.19 Å, hydrogen-bonded, with 1 O–H bond of the slab opened; counted from a metastable form of the clean slab; its class is unchecked against measurements", "r²SCAN+rVV10": -2.47, "rev-vdW-DF2": -2.01, "RPBE-D3": -1.83, "HSE06-D3": -2.76, "ωB97M-V": -2.75}], "agreement": {"margin": 0.05, "all methods": {"on_each_member's_sign": {"agree": 3, "disagree": 0}, "on_each_pair's_order": {"agree": 3, "disagree": 0}}, "rev-vdW-DF2 against r²SCAN+rVV10": {"on_each_member's_sign": {"agree": 3, "disagree": 0}, "on_each_pair's_order": {"agree": 3, "disagree": 0}, "mean_difference": 0.337, "mean_absolute_difference_as_percent_of_the_mean_size": 19.6, "mean_absolute_difference_in_changes_between_members_as_percent_of_their_mean_size": 20.0}, "RPBE-D3 against r²SCAN+rVV10": {"on_each_member's_sign": {"agree": 3, "disagree": 0}, "on_each_pair's_order": {"agree": 3, "disagree": 0}, "mean_difference": 0.4, "mean_absolute_difference_as_percent_of_the_mean_size": 23.3, "mean_absolute_difference_in_changes_between_members_as_percent_of_their_mean_size": 30.7}, "HSE06-D3 against r²SCAN+rVV10": {"on_each_member's_sign": {"agree": 3, "disagree": 0}, "on_each_pair's_order": {"agree": 3, "disagree": 0}, "mean_difference": -0.25, "mean_absolute_difference_as_percent_of_the_mean_size": 14.6, "mean_absolute_difference_in_changes_between_members_as_percent_of_their_mean_size": 7.3}, "ωB97M-V against r²SCAN+rVV10": {"on_each_member's_sign": {"agree": 3, "disagree": 0}, "on_each_pair's_order": {"agree": 3, "disagree": 0}, "mean_difference": -0.147, "mean_absolute_difference_as_percent_of_the_mean_size": 8.5, "mean_absolute_difference_in_changes_between_members_as_percent_of_their_mean_size": 16.0}}}]}